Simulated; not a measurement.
{"series": "Core-level shifts of the host's atoms around a guest on a site of Zn next to a vacancy of Zn in zinc-blende ZnS", "what_changes": "the guest and the charge, and with them at times the shape or the kind of site", "about": "These values are gathered from the members' own records, and the series may have further members that aren't given here. A pair of members is compared in the methods that have both. The methods disagree on it if two put it in opposite orders, each by more than any stated margin, and it's otherwise too close to tell if one is within that margin. Signs are counted likewise. A percentage is null where the mean size is within the margin. Agreement between methods doesn't show that they're right.", "quantities": [{"quantity": "the S 2p shift of any S that is bonded to H, or else of the defect's own S, or else of the one whose bonds it changes most, or if our count of bonds finds none, of the one within 5.5 Å that has the largest initial-state shift, against its own site in the perfect crystal (or, if it's on none, the mean of the sites), in eV", "methods_and_checks": ["Each is a ΔSCF shift in VASP, with a whole core hole, on r²SCAN's structure in a cell of 216 sites, and is positive for a higher binding energy. A small v is a vacancy. This method missed its lab check: r²SCAN's shifts of hosts' atoms were a mean 56% off those measured for the same bonds at surfaces, at interfaces and in films, mostly too large at charged defects and too small at neutral ones, and its shifts of guests were 89% off. That of Si–H in silicon had the wrong sign, and no metal's line was checked. In our tests on a few gas molecules, the frozen core of this PAW file for S made S 2p shifts about 6% larger than all-electron ΔSCF's in PySCF."], "members": [{"member": "Ag_Zn–v_Zn(-1)", "note": "The S is on or near a site of its own, 1.8 Å from the nearest part of the defect, and has 1 S at 2.15 Å and 2 Zn at 2.38 Å. Another S's initial-state shift in r²SCAN is the other way, -1.34 eV against this one's +0.43.", "r²SCAN": 0.33, "HSE06": 0.43, "PBEsol": 0.24}, {"member": "Al_Zn–v_Zn(-1)", "note": "The S is on or near a site of its own, 2.2 Å from the nearest part of the defect, and has 1 Al at 2.21 Å and 2 Zn at 2.31 Å.", "r²SCAN": -0.69, "HSE06": -0.68, "PBEsol": -0.67}, {"member": "Na_Zn–v_Zn(-1)", "note": "The S is on or near a site of its own, 2.0 Å from the nearest part of the defect, and has 1 S at 2.11 Å, 2 Zn at 2.40 Å and 1 Na at 2.61 Å. Another S's initial-state shift in r²SCAN is the other way, -1.22 eV against this one's +0.39.", "r²SCAN": 0.46, "HSE06": 0.53, "PBEsol": 0.36}], "agreement": {"margin": 0.1, "all methods": {"on_each_member's_sign": {"agree": 3, "disagree": 0}, "on_each_pair's_order": {"agree": 2, "disagree": 0, "too_close_to_tell": 1}}, "HSE06 against r²SCAN": {"on_each_member's_sign": {"agree": 3, "disagree": 0}, "on_each_pair's_order": {"agree": 2, "disagree": 0, "too_close_to_tell": 1}, "mean_difference": 0.06, "mean_absolute_difference_as_percent_of_the_mean_size": 12.2, "mean_absolute_difference_in_changes_between_members_as_percent_of_their_mean_size": 7.8}, "PBEsol against r²SCAN": {"on_each_member's_sign": {"agree": 3, "disagree": 0}, "on_each_pair's_order": {"agree": 3, "disagree": 0}, "mean_difference": -0.0567, "mean_absolute_difference_as_percent_of_the_mean_size": 14.2, "mean_absolute_difference_in_changes_between_members_as_percent_of_their_mean_size": 10.4}}}, {"quantity": "the Zn 2p shift of the defect's own Zn, or else of the one whose bonds it changes most, or if our count of bonds finds none, of the one within 5.5 Å that has the largest initial-state shift, against its own site in the perfect crystal (or, if it's on none, the mean of the sites), in eV", "methods_and_checks": ["Each is a ΔSCF shift in VASP, with a whole core hole, on r²SCAN's structure in a cell of 216 sites, and is positive for a higher binding energy. A small v is a vacancy. This method missed its lab check: r²SCAN's shifts of hosts' atoms were a mean 56% off those measured for the same bonds at surfaces, at interfaces and in films, mostly too large at charged defects and too small at neutral ones, and its shifts of guests were 89% off. That of Si–H in silicon had the wrong sign, and no metal's line was checked."], "members": [{"member": "Ag_Zn–v_Zn(-1)", "note": "The Zn is on or near a site of its own, 4.2 Å from the nearest part of the defect, and has 3 S at 2.25 to 2.28 Å. Another Zn's initial-state shift in r²SCAN is the other way, -0.79 eV against this one's +0.40.", "r²SCAN": 0.43, "HSE06": 0.48, "PBEsol": 0.37}, {"member": "Na_Zn–v_Zn(-1)", "note": "The Zn is on or near a site of its own, 3.0 Å from the nearest part of the defect, and has 4 S at 2.30 to 2.41 Å and 1 Na at 2.97 Å. Another Zn's initial-state shift in r²SCAN is the other way, +0.46 eV against this one's -0.65.", "r²SCAN": -0.69, "HSE06": -0.7, "PBEsol": -0.64}], "agreement": {"margin": 0.1, "all methods": {"on_each_member's_sign": {"agree": 2, "disagree": 0}, "on_each_pair's_order": {"agree": 1, "disagree": 0}}, "HSE06 against r²SCAN": {"on_each_member's_sign": {"agree": 2, "disagree": 0}, "on_each_pair's_order": {"agree": 1, "disagree": 0}, "mean_difference": 0.02, "mean_absolute_difference_as_percent_of_the_mean_size": 5.4, "mean_absolute_difference_in_changes_between_members_as_percent_of_their_mean_size": 5.4}, "PBEsol against r²SCAN": {"on_each_member's_sign": {"agree": 2, "disagree": 0}, "on_each_pair's_order": {"agree": 1, "disagree": 0}, "mean_difference": -0.005, "mean_absolute_difference_as_percent_of_the_mean_size": 9.8, "mean_absolute_difference_in_changes_between_members_as_percent_of_their_mean_size": 9.8}}}]}